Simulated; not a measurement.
{"formula": "FrCuGaF6", "space_group": "Imma", "property": "magnetic ground state among collinear orders", "method": {"name": "r²SCAN", "program": "dft", "known_error": "On insulators without a U in our tests, it told rightly whether a magnet has a net moment or is an antiferromagnet in 124 of 135, missed measured ordered moments by 0.4 μB on average, and gave an order to 9 of 22 that really have none."}, "notes": ["The moments are spins alone, and a site's is that within a sphere whose radius is about 0.4 of its atom's shortest bond.", "The values with spin–orbit coupling rest on a further run, with no atom moved and the spins started along c. All the others leave it out.", "Nearly all the compounds of Fr from which the hull is built are copies of like elements' compounds, so a missing competing phase is likelier than usual."], "caution": "Some of these results are doubtful; see the notes after them.", "structure": {"cell": {"a": 7.093, "b": 7.413, "c": 10.506}, "sites": [["Fr", "4e", 0, 0.25, 0.6231], ["Cu", "4c", 0.25, 0.25, 0.25], ["Ga", "4a", 0, 0, 0], ["F", "4e", 0, 0.25, 0.3125], ["F", "4e", 0, 0.25, 0.9439], ["F", "16j", 0.1885, 0.047, 0.12]], "relaxed_in": "r²SCAN", "starting_structure": "a guess, made by putting other elements into another crystal's structure, with its cell estimated from like compounds, by learned potentials and a fit to DFT's volumes"}, "values": {"magnetic_order": "antiferromagnetic", "kind_of_order_is_decided_in_this_method": true, "net_moment_μB_per_formula_unit": 0.0, "site_moments_μB": {"Cu": [0.77, -0.77]}, "with_spin_orbit": {"sizes_of_spin_moments_μB": {"Cu": 0.77}}, "without_it_on_the_same_k_points": {"sizes_of_spin_moments_μB": {"Cu": 0.77}}, "list_of_orders": [{"order": "spins opposed in all of the Cu–Cu pairs at 3.54 Å, none at 6.43 Å and none at 7.42 Å", "energy_meV_per_magnetic_atom": -30}, {"order": "spins opposed in all of the Cu–Cu pairs at 3.54 Å, half at 6.43 Å and all at 7.42 Å", "energy_meV_per_magnetic_atom": -29}, {"order": "the ground state's order (spins opposed in all of the Cu–Cu pairs at 3.54 Å, all at 6.43 Å and none at 7.42 Å)", "energy_meV_per_magnetic_atom": -29}, {"order": "spins opposed in half of the Cu–Cu pairs at 3.54 Å, half at 6.43 Å and none at 7.42 Å", "energy_meV_per_magnetic_atom": -14.6}, {"order": "parallel spins", "energy_meV_per_magnetic_atom": 0}]}, "ground_state": {"method": "r²SCAN", "program": "dft", "energy_above_hull_meV_per_atom": 0}, "notes_on_the_results": {"notes": ["By their coarse meshes of k-points, the list's energies can be several meV off.", "Spins are opposed in all of the Cu–Cu pairs at 3.55 Å. The spins form alternating (101) layers, 2.9 Å apart.", "This is the lowest state found from nine collinear starts. The list's distances and energies, per Cu, are from rougher runs with fewer k-points, on the structure relaxed from parallel spins. With the two compared states relaxed and with the full k-points, this state lies 31 meV per Cu below parallel spins. The order that is lowest in the list has no final run to set against this one, so the pattern of the opposed spins is in doubt. The list leaves out further states, from −14.5 up.", "Without a U, the gap in r²SCAN of a compound with moments on an open d shell can be several times too narrow."]}}